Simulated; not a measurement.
{"what": "One Ar atom of 15 eV hits bare TiN(100), along the normal, as an ion from a plasma would", "aimed_at": "a point 0.1 Å from the middle of the widest gap between the top atoms", "series": "Other records change one of the energy, the projectile, the angle, the aim and the surface.", "method": "Born–Oppenheimer dynamics on r²SCAN forces from plane-wave PAW DFT in VASP, at a cutoff of 400 eV, with the PAW files Ti_sv_GW, N_GW_new and Ar_GW, the Γ point, Gaussian smearing of 0.2 eV and no dipole correction. Our script moved the atoms by velocity Verlet, with a varying time step. The slab was relaxed in r²SCAN, to forces of 0.03 eV/Å, and starts at rest, with no thermal or zero-point motion. The Ar arrives as a neutral atom with 15 eV far from the surface, and stands for an ion that has been neutralised on its way in. The atoms at the slab's back are on weak springs, with friction and a mass of at least 16 daltons, so that they take up the shock as a deep solid would. Atoms over 5.3 Å to the side of the first contact have a weaker friction, which takes up what would have spread sideways, unless the projectile has touched them or they're off their sites. Spin-polarised states are tried as atoms come loose, but only for H and for those with two or more unpaired electrons when free, and not always for fast ones, which can be taken out from 1 Å beyond a bond's length. If a trial's state is lower, and the atom or group that gains the moment is loose, that gets the difference back as motion, having been pulled back by too high a state. Otherwise the difference is lost. Whatever comes clear of the slab is taken out of the cell, and its energy is corrected for the rest of its way by calculating it and the slab apart. The run ends 60 fs after the last atom had 1 eV or was on its way out, or at a limit of time or steps. It goes on for up to 510 fs after the hardest collision while a halogen, or a projectile heavier than He, is driven in and most of the energy is potential, since it may then rebound. If a bond has changed, an atom other than H is over 2 Å from its place, or the slab has gained or lost an atom, it's then relaxed with its back held, which is a sudden quench.", "surface": "The slab was cut from the bulk crystal, with 4 atomic layers. The lowest 2 are held at the bulk's places. For this impact it was repeated sideways, to 2.5 times the area and thickened by 2.1 Å of its crystal. The cell is Ti₁₀₀N₁₀₀, over 178 Å², and 8.5 Å thick. Here only 40 atoms count as its back, and the rest are free.", "known_errors": "This is one trajectory, and no yield or mean. The first collision changes smoothly with the aim and the energy, but what leaves and what damage stays can change wholly with a shift of a few tenths of an Å, as a real surface's vibrations would bring. The surface is undamaged, where one under a plasma is soon disordered. The electrons stay in their ground state, so an ion's neutralisation energy and any heating of the electrons are left out. The usual cells' sizes and frictions were tested with the learned potential NEP89 and a ZBL repulsion, on 780 impacts of Ar at 25 to 75 eV on 13 surfaces, against cells of about 800 to 1,500 atoms, which for the amorphous ones were wider but no deeper. The projectile's fate was the same in 97%, and the energy that it kept differed by a mean 0.4% of the impact's. Where either cell lost an atom off its top, both lost as many in about 70%. The counts of broken bonds differed by 28% of their mean. This sort of impact hasn't been checked against measurements.", "depths": "Depths count down from the host's top, which is the highest atom of its own elements in the slab at rest, outside any loose molecule, and are negative above that. Bonds are judged by distance.", "first_atoms_near_the_line_of_flight_in_r²SCAN": [{"atom": "N", "depth_Å": 0.0, "off_the_line_by_Å": 1.4, "bonded_to": "5 Ti", "its_shortest_bond_Å": 2.12, "Bader_charge_e": -1.77}, {"atom": "N", "depth_Å": 0.0, "off_the_line_by_Å": 1.58, "bonded_to": "5 Ti", "its_shortest_bond_Å": 2.12, "Bader_charge_e": -1.77}, {"atom": "Ti", "depth_Å": 0.18, "off_the_line_by_Å": 1.45, "bonded_to": "5 N", "its_shortest_bond_Å": 1.99, "Bader_charge_e": 1.83}, {"atom": "Ti", "depth_Å": 0.18, "off_the_line_by_Å": 1.54, "bonded_to": "5 N", "its_shortest_bond_Å": 1.99, "Bader_charge_e": 1.83}], "outcome_in_r²SCAN": "The Ar is reflected, and keeps 4.09 eV (27.2% of its energy). Nothing else leaves within 209 fs. No bond is left broken or new.", "the_trajectory_in_r²SCAN": {"fs": 209, "steps": 84, "the_projectile's_greatest_depth_Å": -0.84, "its_closest_approaches_Å": {"N": 2.06, "Ti": 1.94}, "what_came_clear": [{"what": "Ar", "through": "the top", "clear_after_fs": 150, "kinetic_energy_far_away_eV": 4.09, "degrees_from_the_normal": 1, "turned_by_degrees": 179, "cost_of_the_rest_of_its_way_when_taken_out_eV": 0.02}], "greatest_kinetic_energy_of_one_of_the_slab's_atoms_eV": {"Ti": {"in_the_trajectory": 1.87, "from_a_head-on_collision_of_two_free_atoms": 14.88}, "N": {"in_the_trajectory": 1.19, "from_a_head-on_collision_of_two_free_atoms": 11.53}}, "where_the_energy_is_at_the_end_eV": {"the_motion_of_all_that_left": 4.09, "the_motion_of_all_that_stayed": 4.23, "potential_energy": 4.45, "taken_up_by_friction": 2.2, "lost_by_the_total's_error": 0.04}, "some_steps": {"columns": ["fs", "the projectile's depth, Å", "its kinetic energy, eV", "its nearest atom, Å", "the slab's kinetic energy, eV", "the potential energy, eV"], "rows": [[1.3, -3.84, 15.03, "N 4.09", 0.0, -0.03], [8.9, -3.19, 14.99, "N 3.48", 0.0, -0.03], [16.6, -2.54, 14.69, "N 2.90", 0.0, 0.23], [24.4, -1.89, 13.02, "N 2.39", 0.06, 1.85], [33.4, -1.26, 6.88, "Ti 2.07", 1.13, 6.91], [38.3, -1.02, 3.0, "Ti 1.95", 2.55, 9.39], [66.1, -1.11, 1.27, "N 2.48", 3.84, 9.79], [85.8, -1.74, 3.11, "N 2.57", 3.25, 8.49], [102.6, -2.44, 3.95, "N 3.18", 6.05, 4.7], [116.6, -3.06, 4.1, "Ti 3.54", 5.2, 5.23], [130.7, -3.69, 4.12, "N 3.88", 6.01, 4.12], [144.7, -4.31, 4.11, "N 4.21", 5.52, 4.29], [186.8, null, null, null, 4.24, 4.83]]}}, "the_hardest_collision": {"about": "The step with the greatest force on the projectile, before anything had left. Its potential energy counts from the slab at rest and the projectile far away, and is a single point in each method on r²SCAN's structures. ", "fs": 38.3, "depth_Å": -1.02, "nearest_atom": "Ti", "distance_Å": 1.95, "r²SCAN_force_eV_per_Å": 17.7, "the_projectile's_kinetic_energy_eV": 3.0, "potential_energy_eV": {"r²SCAN": 9.4, "r²SCAN+rVV10": 9.18, "PBEsol": 8.6, "RPBE": 10.14}, "the_methods'_spread": "1.54 eV, which is 10% of the impact's energy"}, "starting_structure": {"about": "36 atoms at and beneath the first contact, relaxed in r²SCAN. All places are in Cartesian Å, with x and y from the aim, and z from the host's top. The line of flight crosses x = y = 0 at z = -0.18.", "cell": [[12.673, 4.224, 0.0], [-4.224, 12.673, 0.0], [0.0, 0.0, 22.5]], "atoms": ["N 0.96 1.02 0.00", "N -1.15 -1.09 0.00", "N 3.07 -1.09 0.00", "N -1.15 3.13 0.00", "N 0.96 -3.20 0.00", "N -3.26 1.02 0.00", "N 3.07 3.13 0.00", "N -3.26 -3.20 0.00", "Ti 0.96 -1.09 -0.18", "Ti -1.15 1.02 -0.18", "Ti 3.07 1.02 -0.18", "Ti 0.96 3.13 -0.18", "Ti -1.15 -3.20 -0.18", "Ti -3.26 -1.09 -0.18", "Ti 3.07 -3.20 -0.18", "Ti -3.26 3.13 -0.18", "N 0.96 -1.09 -2.16", "N -1.15 1.02 -2.16", "N 3.07 1.02 -2.16", "N 0.96 3.13 -2.16", "N -1.15 -3.20 -2.16", "N -3.26 -1.09 -2.16", "N 3.07 -3.20 -2.16", "N -3.26 3.13 -2.16", "Ti 0.96 1.02 -2.18", "Ti -1.15 -1.09 -2.18", "Ti 3.07 -1.09 -2.18", "Ti -1.15 3.13 -2.18", "Ti 0.96 -3.20 -2.18", "Ti -3.26 1.02 -2.18", "Ti 3.07 3.13 -2.18", "Ti -3.26 -3.20 -2.18", "Ti 0.96 -1.09 -4.26", "Ti -1.15 1.02 -4.26", "N 0.96 1.02 -4.28", "N -1.15 -1.09 -4.28"]}, "run_times": ["r²SCAN relaxation in VASP, 2 runs (200 atoms): 3,911 to 8,617 s each on 32 vCPUs (AMD EPYC).", "single points of a free atom or molecule in VASP, in several spin states (r²SCAN) (1 atoms): 32 s on 16 vCPUs (AMD EPYC).", "a leg of a r²SCAN trajectory in VASP, 4 runs (201 atoms): 2,706 to 12,413 s each on 32 vCPUs (AMD EPYC, Intel Xeon).", "single points in VASP (r²SCAN, r²SCAN+rVV10, PBEsol, RPBE), 2 runs (200 to 201 atoms): 2,329 to 2,802 s each on 32 vCPUs (AMD EPYC, Intel Xeon).", "single points of a free atom or molecule in VASP, in several spin states (r²SCAN, r²SCAN+rVV10, PBEsol, RPBE) (1 atoms): 54 s on 16 vCPUs (AMD EPYC).", "r²SCAN single point in VASP, with Bader's charges by critic2 (200 atoms): 1,158 s on 32 vCPUs (AMD EPYC)."]}